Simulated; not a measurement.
{"material": "Pm-3m RuAl(111) on P6₃/mmc Na₃As(0001)", "family": "metals on semiconductors and insulators", "design": {"substrate": "Na3As", "film": "RuAl", "fit": 1}, "method": "One abrupt interface between two stoichiometric slabs in vacuum, at 0 K, with the film strained to the substrate. Indices are on the axes of each space group's standard setting. Each crystal was relaxed beforehand in r²SCAN+rVV10 in VASP. The learned potential PET-MAD ranked its faces and endings, and with D3 chose the arrangement, and but for magnetic metals and some other magnets set the film's thinning and inner displacements and each slab's far face, which DFT holds as they are. r²SCAN+rVV10 in our DFT code (PAW, 480 eV, dipole correction) relaxed up to 6 Å on each side of the interface, and the same atoms of each slab alone, for up to three pairs of endings. The values are those of the pair with the highest work of separation less the cost of its two cuts, which is the potential's less what the bare slabs gain in DFT. Band edges are those of the unstrained bulk crystals in HSE06, plus any spin–orbit shift from r²SCAN in VASP, lined up by the atoms' potentials in each slab's middle, and followed to the interface along any field there.", "check_against_measurements": {"summary": "The barriers were compared with published measurements on 249 pairs, whatever face was measured and with a pair's two barriers related by its measured gap, and were 0.45 eV off for electrons and 0.53 for holes (root mean square), with the largest misses on wide gaps. Their differences between two substrates under one metal beat predicting none, though for electrons only narrowly without the gaps of over 5 eV, but those between two metals on one substrate didn't: they were 0.44 eV off against 0.38, though 70% of those measured at 0.2 eV or more had the right sign. The works were compared with those of 62 pairs, mostly from liquid drops on ceramics or glass and then raised by 28% (the median by which the solid metals' calculated surface energies exceed their liquids' measured surface tensions), and were 0.76 J/m² too high on average, most of all on nitrides, SiC and diamond, and their differences were worse than predicting none (1.04 against 0.54 J/m²). The dipole is unchecked. Where two metals' barriers were calculated to differ by 0.65 eV or more, the measured difference was typically a third of that, so a ranking of metals is the calculation's, and may not hold in real contacts. The 25 electron barriers that were calculated at 0.6 eV or less, with 1.5 eV or more for holes, were 0.5 eV too low on average. About a fifth of the library was added after this comparison: most of its magnets, ordered alloys and semimetals, every crystal of over 24 atoms, and those with Pr, Nd or a noble gas. Eleven electron barriers with those metals, seven of them Cr's, were then 0.77 eV off, or 0.43 without Cr on BN, which was 2.2 eV too low. Three more were stopped unfinished.", "properties": {"electron barrier": {"bar": "missed, with an error in a change of substrate of 0.63 eV, against a bar of 0.40 and 1.31 for predicting no change", "least_change_taken_as_resolved": "0.65 eV"}, "hole barrier": {"bar": "missed, with an error in a change of substrate of 0.80 eV, against a bar of 0.40 and 1.71 for predicting no change", "least_change_taken_as_resolved": "0.8 eV"}}, "failed": {"a barrier's change between two metals on one substrate": "an error of 0.44 eV, against a bar of 0.40 and 0.38 for predicting no change", "work of separation": "an error in a change of 1.04 J/m², against a bar of 0.45 and 0.54 for predicting no change"}}, "known_limit": "Against measurements of liquid metals on crystals with a gap, this method's works of separation did worse than predicting no change. They are those of ideal, clean faces, and can be many times the measured ones, above all on diamond, SiC and nitrides.", "warnings": ["Nothing tests how far the two crystals would react in time, or whether this interface could be grown. Other faces, endings or oxygen contents can give very different values."], "caution": "Some of these results are doubtful; see the notes after them.", "substrate": {"formula": "Na3As", "space_group": "P6_3/mmc", "lattice_lengths_A": [5.011, 5.011, 8.929], "face": "(0001)", "cells_in_the_ending": 1, "outer_planes_before_relaxing": "Na, NaAs at 1.5 Å", "on_the_relaxed_bare_face": "each element's outermost atom lies at a depth of 0.0 Å for Na and 1.5 Å for As", "hse06_gap_eV": 0.72, "r2scan_rvv10_gap_without_spin_orbit_coupling_eV": 0.69, "spin_orbit_coupling_included": true, "bare_ionisation_energy_eV": 2.87, "bare_electron_affinity_eV": 2.15}, "film": {"formula": "RuAl", "space_group": "Pm-3m", "lattice_lengths_A": [2.979, 2.979, 2.979], "face": "(111)", "cells_in_the_ending": 1, "outer_planes_before_relaxing": "Ru, Al at 0.9 Å, Ru at 1.7 Å, Al at 2.6 Å", "on_the_relaxed_bare_face": "each element's outermost atom lies at a depth of 0.0 Å for Ru and 0.9 Å for Al", "note": "The lattice lengths are the unstrained crystal's, and the bare levels the strained film's.", "bare_work_function_eV": 4.7}, "fit": "4 cells of RuAl(111) on 3 of Na₃As(0001), with [1-10] along [1-100], in 65.2 Å² and 116 atoms; the film is strained by +3.0% and +3.0% in the plane and −1.5% along its normal", "values": {"electron_barrier_eV": -0.45, "hole_barrier_eV": 1.17, "work_of_separation_J_per_m2": 1.73, "shortest_distance_across_A": 2.37, "interface_dipole_eV": 3.0}, "standard_errors": {"electron_barrier_eV": 0.45, "hole_barrier_eV": 0.45, "interface_dipole_eV": 0.45}, "definitions": {"electron_barrier_eV": "The substrate's conduction edge less the Fermi level.", "hole_barrier_eV": "The Fermi level less the substrate's valence edge.", "work_of_separation_J_per_m2": "The energy to part the interface into two relaxed slabs, with the film still strained.", "shortest_distance_across_A": "The shortest distance between an atom of the substrate and one of the film.", "interface_dipole_eV": "How far joining raises the film's levels against the substrate's, from where a common vacuum level puts them.", "standard_errors": "Rough allowances for tied endings, a field in a slab, charge in r²SCAN's bands or a semimetal's gap on the k-mesh. They aren't statistical, and leave out the method's own error."}, "search": ["the learned potential PET-MAD, with D3's dispersion, relaxed 32 placings of 2 pairs of endings, and has a work of separation of 1.70 J/m² for this one", "Na₃As ends, before relaxing and in one cell of its face, in Na, NaAs at 1.5 Å", "RuAl ends, before relaxing and in one cell of its face, in Ru, Al at 0.9 Å, Ru at 1.7 Å, Al at 2.6 Å"], "other_endings": ["in the same DFT with RuAl ending in Al, Ru at 0.9 Å, Al at 1.7 Å, Ru at 2.6 Å, which ranks 0.83 J/m² behind: electron barrier −0.52 eV, hole barrier 1.23 eV, dipole +2.99 eV and work of separation 0.95 J/m², with a bare work function of 4.62 eV for RuAl and Ru–Na nearest across (its joined cell's furthest atom, of Na, moved 1.30 Å; less sure, for charge in r²SCAN's own bands, a negative barrier and a rearranged joined cell)"], "bonding": "shortest distance across 2.37 Å (Ru–As, the film's atom first); contacts within 1.17 times their covalent radii and 0.7 Å of both atoms' shortest: Ru–As 4.6 per nm² at 2.37–2.76 Å, Ru–Na 16.9 per nm² at 2.76–3.25 Å, Al–Na 9.2 per nm² at 2.88–3.32 Å", "structure": {"cell_A": [[0.0, 8.679, 0.0], [-7.516, -4.339, 0.0], [0.0, 0.0, 46.08]], "symbols": "Na Na As Na Na Na As Na Na Na As Na Na Na As Na Na Na As Na Na Na As Na Na Na As Na Na Na As Na Na Na As Na Na Na As Na Na Na As Na Na Na As Na Na Na As Na Na Na As Na Na Na As Na Al Ru Al Ru Al Ru Al Ru Al Ru Al Ru Al Ru Al Ru Al Ru Al Ru Al Ru Al Ru Al Ru Al Ru Al Ru Al Ru Al Ru Al Ru Al Ru Al Ru Al Ru Al Ru Al Ru Al Ru Al Ru Al Ru Al Ru Al Ru", "substrate_atoms": 60, "positions_from_the_learned_potential_A": [[-5.01, 2.89, 6.75], [-5.01, -0.0, 8.26], [-2.5, 1.44, 8.18], [-5.02, 2.89, 9.75], [-2.52, 1.44, 11.17], [-5.01, 0.0, 12.69], [-5.01, 2.89, 12.69], [-2.51, 1.45, 14.2], [-5.01, 2.89, 15.64], [-5.01, 0.0, 17.15], [-2.51, 1.45, 17.15], [-5.01, 2.89, 18.66], [-2.51, 1.45, 20.1], [-5.01, 0.0, 21.61], [-5.01, 2.89, 21.61], [-2.17, 1.56, 23.15], [-5.08, 1.94, 24.25], [-5.38, 0.14, 27.13], [-2.81, 1.25, 26.01], [-4.85, 3.15, 26.7], [-7.51, -1.45, 6.75], [-7.51, 4.34, 8.26], [-5.01, 5.78, 8.18], [-0.01, 2.89, 9.75], [-5.02, -2.89, 11.17], [0.0, 0.0, 12.69], [-0.0, 2.89, 12.69], [-5.01, -2.89, 14.2], [-0.0, 2.89, 15.64], [0.0, 0.0, 17.15], [-5.01, -2.89, 17.15], [-0.0, 2.89, 18.66], [-5.01, -2.89, 20.1], [0.0, 0.0, 21.61], [-0.0, 2.89, 21.61], [-5.13, 5.45, 23.17], [-6.95, -1.12, 24.64], [-0.03, 0.3, 26.2], [-4.86, -2.73, 26.45], [-1.2, 3.16, 27.31], [-2.5, -1.45, 6.75], [-2.5, 4.34, 8.26], [-7.52, 1.44, 8.18], [-2.51, 7.23, 9.75], [-0.01, 5.78, 11.17], [-2.51, 4.34, 12.69], [-2.51, 7.23, 12.69], [-0.0, 5.79, 14.2], [-2.51, 7.23, 15.64], [-2.51, 4.34, 17.15], [-0.0, 5.79, 17.15], [-2.51, 7.23, 18.66], [-0.0, 5.79, 20.1], [-2.51, 4.34, 21.61], [-2.51, 7.23, 21.61], [-0.28, 6.03, 23.14], [-3.02, -1.14, 24.46], [-2.55, 4.51, 25.28], [-7.44, 1.68, 26.11], [-2.17, 7.11, 27.24], [-4.37, -1.66, 39.33], [-6.88, 2.67, 38.65], [-5.62, 0.5, 37.78], [-4.37, -1.67, 36.9], [-6.88, 2.67, 36.1], [-5.62, 0.5, 35.24], [-4.37, -1.67, 34.4], [-6.87, 2.67, 33.57], [-5.62, 0.49, 32.67], [-4.38, -1.68, 31.89], [-6.89, 2.64, 31.07], [-5.64, 0.5, 30.1], [-4.18, -1.38, 29.42], [-6.25, -2.28, 28.46], [-4.37, 2.68, 39.33], [-6.88, -1.67, 38.65], [-5.62, 4.84, 37.78], [-4.37, 2.67, 36.9], [-6.88, -1.67, 36.1], [-5.62, 4.84, 35.24], [-4.37, 2.67, 34.4], [-6.88, -1.67, 33.56], [-5.62, 4.84, 32.73], [-4.35, 2.66, 31.9], [-6.89, -1.64, 31.01], [-5.65, 4.76, 30.18], [-4.43, 2.65, 29.44], [-6.96, 2.54, 28.49], [-0.61, 0.51, 39.33], [-3.12, 4.84, 38.65], [-1.87, 2.67, 37.78], [-0.61, 0.5, 36.9], [-3.12, 4.84, 36.1], [-1.87, 2.67, 35.24], [-0.61, 0.5, 34.4], [-3.11, 4.84, 33.57], [-1.86, 2.67, 32.68], [-0.6, 0.52, 31.88], [-3.09, 4.84, 31.06], [-1.85, 2.7, 30.07], [-0.6, 0.43, 29.37], [-2.94, 0.86, 28.46], [-0.61, 4.84, 39.33], [-3.12, 0.5, 38.65], [-1.87, 7.01, 37.78], [-0.61, 4.84, 36.9], [-3.12, 0.5, 36.1], [-1.87, 7.01, 35.24], [-0.61, 4.84, 34.4], [-3.12, 0.5, 33.57], [-1.87, 7.02, 32.69], [-0.61, 4.84, 31.9], [-3.12, 0.51, 31.07], [-1.85, 7.04, 30.15], [-0.68, 4.92, 29.44], [-3.61, 5.03, 28.54]], "relaxed_positions_A": [[-5.01, 2.89, 6.75], [-5.01, -0.0, 8.26], [-2.5, 1.44, 8.18], [-5.02, 2.89, 9.75], [-2.52, 1.44, 11.17], [-5.01, 0.0, 12.69], [-5.01, 2.89, 12.69], [-2.51, 1.45, 14.2], [-5.01, 2.89, 15.64], [-5.01, 0.0, 17.15], [-2.51, 1.45, 17.15], [-5.01, 2.89, 18.66], [-2.51, 1.45, 20.1], [-5.01, 0.0, 21.61], [-5.01, 2.89, 21.61], [-2.19, 1.58, 23.24], [-5.04, 1.98, 24.29], [-5.25, -0.0, 27.19], [-2.61, 1.26, 26.21], [-4.8, 2.9, 26.74], [-7.51, -1.45, 6.75], [-7.51, 4.34, 8.26], [-5.01, 5.78, 8.18], [-0.01, 2.89, 9.75], [-5.02, -2.89, 11.17], [0.0, 0.0, 12.69], [0.0, 2.89, 12.69], [-5.01, -2.89, 14.2], [0.0, 2.89, 15.64], [0.0, 0.0, 17.15], [-5.01, -2.89, 17.15], [0.0, 2.89, 18.66], [-5.01, -2.89, 20.1], [0.0, 0.0, 21.61], [0.0, 2.89, 21.61], [-5.04, 5.53, 23.04], [-7.15, -1.1, 24.57], [0.01, 0.08, 26.04], [-5.07, -2.74, 25.79], [-0.25, 2.72, 27.77], [-2.5, -1.45, 6.75], [-2.5, 4.34, 8.26], [-7.52, 1.44, 8.18], [-2.51, 7.23, 9.75], [-0.01, 5.78, 11.17], [-2.51, 4.34, 12.69], [-2.51, 7.23, 12.69], [0.0, 5.79, 14.2], [-2.51, 7.23, 15.64], [-2.51, 4.34, 17.15], [0.0, 5.79, 17.15], [-2.51, 7.23, 18.66], [0.0, 5.79, 20.1], [-2.51, 4.34, 21.61], [-2.51, 7.23, 21.61], [-0.31, 6.0, 23.2], [-2.88, -1.23, 24.54], [-2.41, 4.35, 26.2], [-7.42, 1.57, 26.16], [-2.24, 7.12, 27.45], [-4.48, -1.54, 39.59], [-6.98, 2.8, 38.91], [-5.73, 0.63, 38.04], [-4.48, -1.54, 37.17], [-6.98, 2.8, 36.36], [-5.73, 0.63, 35.5], [-4.48, -1.54, 34.66], [-6.99, 2.78, 33.79], [-5.74, 0.63, 32.94], [-4.56, -1.56, 32.14], [-6.99, 2.79, 31.26], [-5.66, 0.6, 30.36], [-4.43, -1.46, 29.66], [-5.09, -3.39, 28.07], [-4.48, 2.8, 39.59], [-6.98, -1.54, 38.91], [-5.73, 4.97, 38.04], [-4.48, 2.8, 37.17], [-6.98, -1.54, 36.36], [-5.73, 4.97, 35.5], [-4.48, 2.8, 34.66], [-7.0, -1.55, 33.78], [-5.75, 4.93, 33.03], [-4.47, 2.8, 32.11], [-7.03, -1.52, 31.21], [-5.71, 4.98, 30.46], [-4.68, 2.77, 29.61], [-6.93, 2.74, 28.61], [-0.72, 0.63, 39.59], [-3.22, 4.97, 38.91], [-1.97, 2.8, 38.04], [-0.72, 0.63, 37.17], [-3.22, 4.97, 36.36], [-1.97, 2.8, 35.5], [-0.72, 0.63, 34.66], [-3.21, 4.95, 33.88], [-1.98, 2.79, 32.92], [-0.72, 0.65, 32.08], [-3.26, 5.03, 31.52], [-2.12, 2.82, 30.19], [-0.6, 0.36, 29.61], [-2.91, 1.0, 28.79], [-0.72, 4.97, 39.59], [-3.22, 0.63, 38.91], [-1.97, 7.14, 38.04], [-0.72, 4.97, 37.17], [-3.22, 0.63, 36.36], [-1.97, 7.14, 35.5], [-0.72, 4.97, 34.66], [-3.21, 0.63, 33.82], [-1.98, 7.14, 32.94], [-0.72, 4.95, 32.09], [-3.24, 0.54, 31.35], [-2.01, 7.09, 30.38], [-0.54, 5.1, 29.62], [-3.08, 4.83, 29.14]], "largest_force_eV_per_A": 0.037}, "notes_on_the_results": {"warnings": ["The Fermi level has reached r²SCAN's own conduction band, whose carriers hold it back, so the barriers are less sure. The edges are read just behind the relaxed atoms.", "A negative barrier's size isn't reliable, since the edges were corrected after the charge had settled, and the k-mesh misses the band's extremum. It means that there is little or no barrier, and that the other is about the gap.", "The joined cell has rearranged, moving an atom of Ru in RuAl by 2.7 Å, and another search could end elsewhere.", "The crystals have begun to react or mix, and the values include that. These atoms have lost at least half of their shortest bonds to their own crystal, and are bonded to the other: 1 Ru of RuAl (from Al to As)."]}, "run_times": ["structure search with the learned potential PET-MAD and D3 (116 atoms): 179 s on 16 vCPUs (AMD EPYC).", "r²SCAN+rVV10 potentials and edges of a bulk crystal in our DFT code (8 atoms): 5 s on 16 vCPUs (AMD EPYC).", "HSE06 band edges of a bulk crystal in our DFT code (8 atoms): 8 s on 16 vCPUs (Intel Xeon).", "r²SCAN+rVV10 relaxation of a slab in our DFT code, 5 runs (56 to 116 atoms): 27 to 334 s each on 16 vCPUs (AMD EPYC, Intel Xeon).", "r²SCAN+rVV10 single point of a slab in our DFT code, 5 runs (56 to 116 atoms): 31 to 293 s each on 16 vCPUs (AMD EPYC, Intel Xeon)."]}